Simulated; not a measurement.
{"material": "Pnma Ca₂SiO₄(100) on Fm-3m PbS(110)", "family": "junctions of semiconductors and insulators", "design": {"substrate": "PbS", "film": "Ca2SiO4", "fit": 1}, "method": "One abrupt interface between two stoichiometric slabs in vacuum, at 0 K, with the film strained to the substrate. Indices are on the axes of each space group's standard setting. Each crystal was relaxed beforehand in r²SCAN+rVV10 in VASP. The learned potential PET-MAD ranked its faces and endings, and with D3 chose the arrangement, and but for magnetic metals and some other magnets set the film's thinning and inner displacements and each slab's far face, which DFT holds as they are. r²SCAN+rVV10 in our DFT code (PAW, 480 eV, dipole correction) relaxed up to 6 Å on each side of the interface, and the same atoms of each slab alone, for up to three pairs of endings. The values are those of the pair with the highest work of separation less the cost of its two cuts, which is the potential's less what the bare slabs gain in DFT. Band edges are those of the unstrained bulk crystals in HSE06, plus any spin–orbit shift, lined up by the atoms' potentials in each slab's middle, and followed to the interface along any field there. The spin–orbit shifts of PbS are HSE06's own, on that build. They're how far the whole zone's edges move, against the mean potential, when the coupling is turned on.", "check_against_measurements": {"summary": "The valence offsets were compared with published measurements on 103 pairs, whatever face was measured, and the conduction offsets on 40, many of them derived from measured gaps. They were 0.91 and 0.93 eV off (root mean square). Half of the valence offsets were within 0.38 eV, but 19 missed by over 1 eV, and the worst by 3.9 eV. Sorted afterwards, those with a face that is said to be made neutral by a partly filled plane, or with a warning of a field, did no better than predicting no change, and those with a gap of over 6 eV were about 1.2 eV off. The work and the dipole are unchecked. About a fifth of the library was added after this comparison: most of its magnets, ordered alloys and semimetals, every crystal of over 24 atoms, and those with Pr, Nd or a noble gas.", "properties": {"valence offset": {"bar": "missed, with a mean error in a change of 0.92 eV, against a bar of 0.35 and 1.76 for predicting no change", "least_change_taken_as_resolved": "0.95 eV"}, "conduction offset": {"bar": "missed, with a mean error in a change of 0.70 eV, against a bar of 0.35 and 1.42 for predicting no change", "least_change_taken_as_resolved": "0.95 eV"}}}, "known_limit": "Our DFT code often warns that a k-mesh, which is shifted off Γ, lacks the crystal's symmetry. For 107 bulk crystals with that warning, the HSE06 gaps were within 0.1 eV of VASP's. Its effect on the slabs is untested.", "warnings": ["Only those faces of Ca₂SiO₄ that have small cells were tried, so it may have one of lower energy.", "Nothing tests how far the two crystals would react in time, or whether this interface could be grown. Other faces, endings or oxygen contents can give very different values."], "caution": "Some of these results are doubtful; see the notes after them.", "substrate": {"formula": "PbS", "space_group": "Fm-3m", "lattice_lengths_A": [5.944, 5.944, 5.944], "face": "(110)", "cells_in_the_ending": 1, "outer_planes_before_relaxing": "PbS, PbS at 2.1 Å", "on_the_relaxed_bare_face": "each element's outermost atom lies at a depth of 0.0 Å for Pb and 0.1 Å for S", "hse06_gap_eV": 0.3, "r2scan_rvv10_gap_without_spin_orbit_coupling_eV": 0.59, "spin_orbit_coupling_included": true, "bare_ionisation_energy_eV": 4.59, "bare_electron_affinity_eV": 4.29}, "film": {"formula": "Ca2SiO4", "space_group": "Pnma", "lattice_lengths_A": [11.174, 6.745, 5.072], "face": "(100)", "cells_in_the_ending": 1, "outer_planes_before_relaxing": "Ca, O₂ at 0.6 Å, SiO at 1.4 Å, O at 2.0 Å", "on_the_relaxed_bare_face": "each element's outermost atom lies at a depth of 0.0 Å for Ca, 0.3 Å for O and 1.0 Å for Si", "note": "The lattice lengths are the unstrained crystal's, and the bare levels the strained film's.", "hse06_gap_eV": 5.93, "r2scan_rvv10_gap_without_spin_orbit_coupling_eV": 4.7, "spin_orbit_coupling_included": false, "bare_ionisation_energy_eV": 5.5, "bare_electron_affinity_eV": -0.43}, "fit": "3 cells of Ca₂SiO₄(100) on 4 of PbS(110), with [01-1] along [1-10], in 99.9 Å² and 256 atoms; the film is strained by +1.8% and −4.3% in the plane and +1.4% along its normal", "values": {"valence_offset_eV": -3.19, "conduction_offset_eV": 2.44, "work_of_separation_J_per_m2": 0.76, "shortest_distance_across_A": 2.35, "interface_dipole_eV": -2.28, "alignment": "straddling (type I), with the lower conduction edge in PbS and the higher valence edge in PbS"}, "standard_errors": {}, "definitions": {"valence_offset_eV": "The film's valence edge less the substrate's.", "conduction_offset_eV": "The film's conduction edge less the substrate's.", "work_of_separation_J_per_m2": "The energy to part the interface into two relaxed slabs, with the film still strained.", "shortest_distance_across_A": "The shortest distance between an atom of the substrate and one of the film.", "interface_dipole_eV": "How far joining raises the film's levels against the substrate's, from where a common vacuum level puts them."}, "search": ["the learned potential PET-MAD, with D3's dispersion, relaxed 32 placings, and has a work of separation of 0.81 J/m² for this one", "PbS ends, before relaxing and in one cell of its face, in PbS, PbS at 2.1 Å", "Ca₂SiO₄ ends, before relaxing and in one cell of its face, in Ca, O₂ at 0.6 Å, SiO at 1.4 Å, O at 2.0 Å"], "other_endings": [], "bonding": "shortest distance across 2.35 Å (O–Pb, the film's atom first); contacts within 1.17 times their covalent radii and 0.7 Å of both atoms' shortest: O–Pb 3.0 per nm² at 2.35–2.47 Å, Ca–S 5.0 per nm² at 2.72–3.12 Å, Ca–Pb 2.0 per nm² at 3.08–3.36 Å", "structure": {"cell_A": [[8.407, 0.0, 0.0], [0.0, 11.889, 0.0], [0.0, 0.0, 60.48]], "symbols": "Pb S Pb S Pb S Pb S Pb S Pb S Pb S Pb S Pb S Pb S Pb S Pb S Pb S Pb S Pb S Pb S Pb S Pb S Pb S Pb S Pb S Pb S Pb S Pb S Pb S Pb S Pb S Pb S Pb S Pb S Pb S Pb S Pb S Pb S Pb S Pb S Pb S Pb S Pb S Pb S Pb S Pb S Pb S Pb S Ca O O Si O O Ca Ca O O Si O O Ca Ca O O Si O O Ca Ca O O Si O O Ca Ca O O Si O O Ca Ca O O Si O O Ca Ca O O Si O O Ca Ca O O Si O O Ca Ca O O Si O O Ca Ca O O Si O O Ca Ca O O Si O O Ca Ca O O Si O O Ca Ca O O Si O O Ca Ca O O Si O O Ca Ca O O Si O O Ca Ca O O Si O O Ca Ca O O Si O O Ca Ca O O Si O O Ca Ca O O Si O O Ca Ca O O Si O O Ca Ca O O Si O O Ca Ca O O Si O O Ca Ca O O Si O O Ca Ca O O Si O O Ca", "substrate_atoms": 88, "positions_from_the_learned_potential_A": [[0.0, 0.22, 7.91], [8.4, 2.88, 7.98], [2.1, 3.02, 9.83], [2.1, 0.03, 9.76], [8.4, 0.08, 12.13], [0.0, 2.87, 12.16], [2.1, 2.97, 14.15], [2.1, 0.0, 14.15], [0.0, 0.0, 16.25], [0.0, 2.97, 16.25], [2.1, 2.97, 18.36], [2.1, 0.0, 18.36], [0.0, 0.0, 20.46], [0.0, 2.97, 20.46], [2.1, 2.97, 22.56], [2.1, 0.0, 22.56], [8.39, 0.03, 24.74], [8.29, 2.98, 24.62], [2.09, 2.98, 26.76], [1.97, 0.05, 26.85], [0.02, 0.39, 28.61], [0.07, 3.05, 28.61], [0.0, 6.17, 7.91], [8.4, 8.83, 7.98], [2.1, 8.96, 9.83], [2.1, 5.98, 9.76], [8.4, 6.03, 12.13], [0.0, 8.81, 12.16], [2.1, 8.92, 14.15], [2.1, 5.94, 14.15], [0.0, 5.94, 16.25], [0.0, 8.92, 16.25], [2.1, 8.92, 18.36], [2.1, 5.94, 18.36], [0.0, 5.94, 20.46], [0.0, 8.92, 20.46], [2.1, 8.92, 22.56], [2.1, 5.94, 22.56], [8.38, 5.85, 24.67], [0.08, 8.92, 24.8], [2.09, 8.92, 26.66], [2.11, 6.0, 26.72], [0.04, 6.84, 30.15], [0.25, 9.12, 28.72], [4.2, 0.22, 7.91], [4.2, 2.88, 7.98], [6.3, 3.02, 9.83], [6.31, 0.03, 9.76], [4.2, 0.08, 12.13], [4.21, 2.87, 12.16], [6.3, 2.97, 14.15], [6.3, 0.0, 14.15], [4.2, 0.0, 16.25], [4.2, 2.97, 16.25], [6.3, 2.97, 18.36], [6.3, 0.0, 18.36], [4.2, 0.0, 20.46], [4.2, 2.97, 20.46], [6.3, 2.97, 22.56], [6.3, 0.0, 22.56], [4.23, 0.04, 24.61], [4.26, 2.94, 24.55], [6.21, 2.98, 26.91], [6.42, 11.88, 26.89], [3.25, 10.7, 30.11], [3.9, 3.09, 28.88], [4.2, 6.17, 7.91], [4.2, 8.83, 7.98], [6.3, 8.96, 9.83], [6.31, 5.98, 9.76], [4.2, 6.03, 12.13], [4.21, 8.81, 12.16], [6.3, 8.92, 14.15], [6.3, 5.94, 14.15], [4.2, 5.94, 16.25], [4.2, 8.92, 16.25], [6.3, 8.92, 18.36], [6.3, 5.94, 18.36], [4.2, 5.94, 20.46], [4.2, 8.92, 20.46], [6.3, 8.92, 22.56], [6.3, 5.94, 22.56], [4.21, 5.98, 24.64], [4.26, 8.92, 24.55], [6.41, 8.94, 27.03], [6.19, 5.91, 26.82], [4.09, 5.66, 28.47], [5.15, 8.81, 29.69], [5.66, 2.68, 52.57], [1.32, 4.9, 52.24], [3.59, 3.29, 52.23], [2.78, 4.55, 51.56], [3.7, 5.85, 51.39], [6.39, 3.72, 50.86], [2.93, 1.9, 50.43], [0.23, 3.8, 50.43], [2.41, 4.03, 50.01], [5.08, 1.86, 49.45], [6.0, 3.17, 49.33], [7.43, 2.91, 48.59], [5.29, 4.43, 48.58], [3.03, 4.91, 48.01], [4.45, 0.96, 47.3], [1.09, 4.44, 46.66], [3.25, 2.93, 46.66], [1.8, 3.17, 45.91], [3.67, 5.82, 45.88], [6.65, 4.09, 45.25], [4.41, 3.88, 44.82], [1.6, 5.86, 44.81], [2.16, 3.67, 44.38], [5.14, 1.94, 43.75], [7.01, 4.59, 43.71], [7.72, 3.31, 42.97], [5.56, 4.82, 42.97], [4.37, 6.79, 42.33], [5.77, 2.83, 41.63], [1.36, 4.82, 40.99], [3.52, 3.31, 40.99], [2.8, 4.59, 40.25], [3.74, 5.9, 40.21], [6.37, 3.67, 39.58], [3.0, 1.9, 39.15], [0.2, 3.88, 39.14], [2.44, 4.09, 38.71], [5.07, 1.86, 38.08], [6.01, 3.17, 38.05], [7.45, 2.93, 37.3], [5.3, 4.44, 37.3], [3.05, 4.92, 36.66], [4.44, 0.97, 35.95], [1.1, 4.41, 35.32], [3.26, 2.92, 35.32], [1.84, 3.15, 34.56], [3.66, 5.85, 34.55], [6.68, 4.09, 33.94], [4.48, 3.9, 33.51], [1.58, 5.83, 33.56], [2.23, 3.71, 33.04], [5.1, 1.94, 32.66], [7.07, 4.61, 32.41], [7.96, 3.41, 31.78], [5.64, 5.01, 31.73], [4.36, 6.76, 31.32], [0.05, 6.64, 52.57], [4.12, 8.86, 52.24], [6.39, 7.25, 52.23], [5.58, 8.51, 51.56], [6.5, 9.82, 51.39], [0.78, 7.68, 50.86], [5.73, 5.86, 50.43], [3.03, 7.77, 50.43], [5.21, 7.99, 50.01], [7.88, 5.82, 49.45], [0.4, 7.13, 49.33], [1.83, 6.87, 48.59], [8.09, 8.39, 48.58], [5.84, 8.87, 48.01], [7.25, 4.92, 47.3], [3.89, 8.41, 46.66], [6.05, 6.89, 46.66], [4.61, 7.14, 45.91], [6.47, 9.79, 45.88], [1.04, 8.05, 45.25], [7.21, 7.84, 44.82], [4.41, 9.82, 44.81], [4.96, 7.64, 44.38], [7.94, 5.9, 43.75], [1.4, 8.55, 43.71], [2.12, 7.28, 42.97], [8.37, 8.79, 42.97], [7.17, 10.76, 42.33], [0.16, 6.8, 41.63], [4.16, 8.79, 40.99], [6.32, 7.28, 40.99], [5.61, 8.55, 40.25], [6.54, 9.86, 40.21], [0.76, 7.64, 39.58], [5.81, 5.86, 39.15], [3.01, 7.84, 39.14], [5.25, 8.05, 38.71], [7.87, 5.82, 38.08], [0.4, 7.13, 38.05], [1.85, 6.89, 37.3], [8.1, 8.4, 37.3], [5.85, 8.89, 36.66], [7.25, 4.88, 35.98], [3.88, 8.43, 35.38], [6.03, 6.88, 35.41], [4.6, 7.15, 34.67], [6.44, 9.79, 34.54], [1.18, 8.09, 33.89], [7.26, 7.81, 33.66], [4.37, 9.83, 33.54], [5.0, 7.69, 33.16], [7.96, 5.97, 32.55], [1.41, 8.51, 32.33], [2.07, 7.21, 31.55], [8.3, 8.71, 31.73], [7.0, 10.45, 31.05], [2.86, 10.61, 52.57], [6.92, 0.94, 52.24], [0.79, 11.21, 52.23], [8.38, 0.59, 51.56], [0.9, 1.89, 51.39], [3.59, 11.64, 50.86], [0.12, 9.82, 50.43], [5.83, 11.73, 50.43], [8.01, 0.07, 50.01], [2.27, 9.78, 49.45], [3.2, 11.09, 49.33], [4.63, 10.84, 48.59], [2.48, 0.46, 48.58], [0.23, 0.95, 48.01], [1.65, 8.89, 47.3], [6.7, 0.48, 46.66], [0.45, 10.86, 46.66], [7.41, 11.1, 45.91], [0.87, 1.86, 45.88], [3.85, 0.12, 45.25], [1.6, 11.81, 44.82], [7.21, 1.9, 44.81], [7.77, 11.6, 44.38], [2.34, 9.86, 43.75], [4.21, 0.62, 43.71], [4.92, 11.24, 42.97], [2.76, 0.86, 42.97], [1.56, 2.83, 42.33], [2.96, 10.76, 41.63], [6.97, 0.86, 40.99], [0.71, 11.24, 40.99], [0.0, 0.62, 40.25], [0.94, 1.94, 40.21], [3.56, 11.6, 39.58], [0.2, 9.82, 39.15], [5.81, 11.8, 39.14], [8.05, 0.12, 38.71], [2.27, 9.78, 38.08], [3.21, 11.1, 38.05], [4.65, 10.86, 37.3], [2.49, 0.48, 37.3], [0.24, 0.96, 36.66], [1.65, 8.91, 36.0], [6.7, 0.49, 35.28], [0.42, 10.83, 35.26], [7.38, 11.1, 34.55], [0.91, 1.83, 34.49], [3.74, 0.05, 33.93], [1.55, 11.77, 33.43], [7.22, 1.92, 33.41], [7.71, 11.53, 32.97], [2.35, 9.82, 32.21], [4.15, 0.69, 32.45], [4.89, 11.32, 31.65], [2.71, 0.95, 31.69], [1.63, 2.87, 31.02]], "relaxed_positions_A": [[0.0, 0.22, 7.91], [8.4, 2.88, 7.98], [2.1, 3.02, 9.83], [2.1, 0.03, 9.76], [8.4, 0.08, 12.13], [0.0, 2.87, 12.16], [2.1, 2.97, 14.15], [2.1, 0.0, 14.15], [0.0, 0.0, 16.25], [0.0, 2.97, 16.25], [2.1, 2.97, 18.36], [2.1, 0.0, 18.36], [0.0, 0.0, 20.46], [0.0, 2.97, 20.46], [2.1, 2.97, 22.56], [2.1, 0.0, 22.56], [8.4, 0.04, 24.72], [8.29, 3.01, 24.66], [2.1, 2.99, 26.76], [2.02, 0.06, 26.85], [0.02, 0.4, 28.59], [0.06, 3.06, 28.6], [0.0, 6.17, 7.91], [8.4, 8.83, 7.98], [2.1, 8.96, 9.83], [2.1, 5.98, 9.76], [8.4, 6.03, 12.13], [0.0, 8.81, 12.16], [2.1, 8.92, 14.15], [2.1, 5.94, 14.15], [0.0, 5.94, 16.25], [0.0, 8.92, 16.25], [2.1, 8.92, 18.36], [2.1, 5.94, 18.36], [0.0, 5.94, 20.46], [0.0, 8.92, 20.46], [2.1, 8.92, 22.56], [2.1, 5.94, 22.56], [8.37, 5.85, 24.64], [0.09, 8.93, 24.8], [2.13, 8.93, 26.66], [2.06, 6.01, 26.71], [0.02, 6.86, 30.09], [0.26, 9.14, 28.73], [4.2, 0.22, 7.91], [4.2, 2.88, 7.98], [6.3, 3.02, 9.83], [6.31, 0.03, 9.76], [4.2, 0.08, 12.13], [4.21, 2.87, 12.16], [6.3, 2.97, 14.15], [6.3, 0.0, 14.15], [4.2, 0.0, 16.25], [4.2, 2.97, 16.25], [6.3, 2.97, 18.36], [6.3, 0.0, 18.36], [4.2, 0.0, 20.46], [4.2, 2.97, 20.46], [6.3, 2.97, 22.56], [6.3, 0.0, 22.56], [4.22, 0.06, 24.59], [4.24, 2.92, 24.56], [6.21, 2.99, 26.9], [6.39, 11.89, 26.88], [3.24, 10.7, 30.08], [3.89, 3.12, 28.92], [4.2, 6.17, 7.91], [4.2, 8.83, 7.98], [6.3, 8.96, 9.83], [6.31, 5.98, 9.76], [4.2, 6.03, 12.13], [4.21, 8.81, 12.16], [6.3, 8.92, 14.15], [6.3, 5.94, 14.15], [4.2, 5.94, 16.25], [4.2, 8.92, 16.25], [6.3, 8.92, 18.36], [6.3, 5.94, 18.36], [4.2, 5.94, 20.46], [4.2, 8.92, 20.46], [6.3, 8.92, 22.56], [6.3, 5.94, 22.56], [4.22, 5.98, 24.62], [4.29, 8.91, 24.58], [6.43, 8.94, 26.98], [6.23, 5.92, 26.83], [4.08, 5.7, 28.43], [5.16, 8.8, 29.69], [5.66, 2.68, 52.56], [1.32, 4.9, 52.22], [3.59, 3.29, 52.22], [2.78, 4.55, 51.55], [3.7, 5.85, 51.38], [6.39, 3.72, 50.84], [2.93, 1.9, 50.41], [0.23, 3.8, 50.41], [2.41, 4.03, 50.0], [5.08, 1.86, 49.44], [6.0, 3.17, 49.31], [7.43, 2.91, 48.57], [5.29, 4.43, 48.57], [3.03, 4.91, 47.99], [4.45, 0.96, 47.28], [1.09, 4.44, 46.65], [3.25, 2.93, 46.64], [1.8, 3.17, 45.9], [3.67, 5.82, 45.86], [6.65, 4.09, 45.24], [4.41, 3.88, 44.8], [1.61, 5.86, 44.8], [2.16, 3.67, 44.36], [5.14, 1.94, 43.74], [7.01, 4.59, 43.7], [7.72, 3.32, 42.95], [5.57, 4.82, 42.95], [4.37, 6.79, 42.32], [5.77, 2.83, 41.62], [1.36, 4.82, 40.98], [3.52, 3.31, 40.98], [2.8, 4.59, 40.23], [3.74, 5.9, 40.2], [6.37, 3.67, 39.57], [3.01, 1.9, 39.13], [0.2, 3.88, 39.13], [2.45, 4.09, 38.7], [5.07, 1.86, 38.07], [6.01, 3.17, 38.03], [7.45, 2.93, 37.29], [5.3, 4.44, 37.28], [3.05, 4.92, 36.65], [4.45, 0.97, 35.91], [1.1, 4.41, 35.31], [3.26, 2.92, 35.32], [1.84, 3.15, 34.55], [3.66, 5.84, 34.55], [6.67, 4.07, 33.94], [4.47, 3.9, 33.47], [1.58, 5.83, 33.54], [2.23, 3.7, 33.03], [5.1, 1.92, 32.69], [7.06, 4.61, 32.41], [7.95, 3.41, 31.78], [5.63, 5.01, 31.73], [4.36, 6.76, 31.3], [0.05, 6.64, 52.56], [4.12, 8.86, 52.22], [6.39, 7.25, 52.22], [5.58, 8.52, 51.55], [6.5, 9.82, 51.38], [0.79, 7.68, 50.84], [5.73, 5.86, 50.41], [3.03, 7.77, 50.41], [5.21, 7.99, 50.0], [7.88, 5.82, 49.44], [0.4, 7.13, 49.31], [1.83, 6.87, 48.57], [8.09, 8.39, 48.57], [5.84, 8.87, 47.99], [7.25, 4.92, 47.28], [3.9, 8.41, 46.65], [6.05, 6.9, 46.64], [4.61, 7.14, 45.9], [6.47, 9.79, 45.86], [1.05, 8.05, 45.24], [7.21, 7.84, 44.8], [4.41, 9.82, 44.8], [4.96, 7.64, 44.36], [7.95, 5.9, 43.74], [1.41, 8.55, 43.7], [2.12, 7.28, 42.95], [8.37, 8.79, 42.95], [7.17, 10.76, 42.32], [0.16, 6.8, 41.62], [4.16, 8.79, 40.98], [6.32, 7.28, 40.98], [5.61, 8.55, 40.23], [6.54, 9.86, 40.2], [0.76, 7.64, 39.57], [5.81, 5.86, 39.13], [3.01, 7.84, 39.13], [5.25, 8.05, 38.7], [7.87, 5.82, 38.07], [0.4, 7.13, 38.03], [1.85, 6.89, 37.29], [8.1, 8.4, 37.28], [5.85, 8.89, 36.65], [7.26, 4.88, 35.95], [3.89, 8.43, 35.38], [6.03, 6.88, 35.41], [4.6, 7.14, 34.66], [6.44, 9.78, 34.54], [1.17, 8.08, 33.89], [7.25, 7.82, 33.64], [4.37, 9.82, 33.51], [5.0, 7.69, 33.15], [7.96, 5.97, 32.57], [1.4, 8.5, 32.32], [2.06, 7.2, 31.54], [8.29, 8.7, 31.72], [7.01, 10.45, 31.03], [2.86, 10.61, 52.56], [6.92, 0.94, 52.22], [0.79, 11.21, 52.22], [8.38, 0.59, 51.55], [0.9, 1.89, 51.38], [3.59, 11.64, 50.84], [0.12, 9.82, 50.41], [5.83, 11.73, 50.41], [8.01, 0.07, 50.0], [2.28, 9.78, 49.44], [3.2, 11.09, 49.31], [4.63, 10.84, 48.57], [2.49, 0.46, 48.57], [0.23, 0.95, 47.99], [1.65, 8.89, 47.28], [6.7, 0.48, 46.65], [0.45, 10.86, 46.64], [7.41, 11.1, 45.9], [0.87, 1.86, 45.86], [3.85, 0.12, 45.24], [1.6, 11.81, 44.8], [7.21, 1.9, 44.8], [7.77, 11.6, 44.36], [2.34, 9.86, 43.74], [4.21, 0.62, 43.7], [4.92, 11.24, 42.95], [2.76, 0.86, 42.95], [1.56, 2.83, 42.32], [2.96, 10.76, 41.62], [6.97, 0.86, 40.98], [0.72, 11.24, 40.98], [0.0, 0.62, 40.23], [0.94, 1.94, 40.2], [3.57, 11.6, 39.57], [0.2, 9.82, 39.13], [5.81, 11.8, 39.13], [8.05, 0.12, 38.7], [2.27, 9.78, 38.07], [3.21, 11.1, 38.03], [4.65, 10.86, 37.29], [2.49, 0.48, 37.28], [0.25, 0.96, 36.65], [1.65, 8.91, 35.98], [6.7, 0.5, 35.28], [0.42, 10.83, 35.26], [7.38, 11.1, 34.54], [0.91, 1.82, 34.49], [3.73, 0.03, 33.93], [1.54, 11.76, 33.41], [7.23, 1.92, 33.39], [7.71, 11.53, 32.96], [2.35, 9.82, 32.21], [4.15, 0.68, 32.46], [4.88, 11.31, 31.65], [2.71, 0.95, 31.69], [1.62, 2.86, 31.0]], "largest_force_eV_per_A": 0.067}, "notes_on_the_results": {"warnings": ["Spin–orbit coupling may close or invert PbS's gap, so its edges may be out by a few tenths of an eV.", "The joined cell has rearranged, moving an atom of Pb in PbS by 2.0 Å, and another search could end elsewhere.", "The crystals have begun to react or mix, and the values include that. These atoms have lost at least half of their shortest bonds to their own crystal, and are bonded to the other: 1 Pb of PbS (from S to O).", "The comparison with measurements had no search of the whole zone, and took every spin–orbit shift from r²SCAN, so it doesn't test how the edges of PbS are found here."]}, "run_times": ["structure search with the learned potential PET-MAD and D3 (256 atoms): 579 s on 16 vCPUs (Intel Xeon).", "r²SCAN+rVV10 potentials and edges of a bulk crystal in our DFT code, 2 runs (2 to 28 atoms): 5 to 15 s each on 16 vCPUs (AMD EPYC).", "HSE06 band edges of a bulk crystal in our DFT code (2 atoms): 8 s on 16 vCPUs (AMD EPYC).", "HSE06 band edges of a bulk crystal in our DFT code (28 atoms): 21 s on 60 vCPUs (AMD EPYC).", "r²SCAN+rVV10 relaxation of a slab in our DFT code, 3 runs (88 to 256 atoms): 63 to 1,425 s each on 16 vCPUs (AMD EPYC).", "r²SCAN+rVV10 single point of a slab in our DFT code (256 atoms): 316 s on 60 vCPUs (AMD EPYC).", "r²SCAN+rVV10 single point of a slab in our DFT code, 2 runs (88 to 168 atoms): 48 to 69 s each on 16 vCPUs (AMD EPYC).", "HSE06 band edges of PbS, at listed points and over the zone, in our DFT code (2 atoms): 9 s on 16 vCPUs (AMD EPYC).", "HSE06 band edges of PbS over the zone, without and with spin–orbit coupling, each started from r²SCAN, in our DFT code (2 atoms): 54 s on 16 vCPUs (Intel Xeon).", "HSE06 band edges of Ca₂SiO₄, at listed points and over the zone, in our DFT code (28 atoms): 24 s on 16 vCPUs (Intel Xeon)."]}